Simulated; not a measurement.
{"formula": "La8CoIn3", "space_group": "P6_3mc", "property": "Bader charges", "method": {"name": "r²SCAN, with Bader's analysis of the density", "program": "our DFT code", "known_error": "In our tests on over 100 crystals, our DFT code's and VASP's mean charges of an element differed by 0.01 e in the median, and by about 0.3 e at most, in perchlorates, where our DFT code's match a calculation with all the electrons."}, "notes": ["Sites are numbered by element in the order of the structure's list, and are given only where an element's atoms differ by 0.05 e or more.", "A Bader charge is not an oxidation state: in a salt it's usually smaller, and in an alloy it also counts how the atoms share the space.", "Our own script averages the atoms' charges, and gives any maximum of the density on a bond between two like atoms of a non-metal or metalloid to those atoms.", "Electrons between the atoms, as in an electride, count as an atom's unless the density has a maximum there.", "The remaining notes are on the crystal's structure and ground state.", "r²SCAN can give a metal moments that are too large, or that the real one lacks, and can choose the wrong order."], "values": {"mean_charges_e": {"La": 0.9, "Co": -1.83, "In": -1.8}, "charges_of_unlike_sites_e": {"La1": 1.0, "La2": 1.01, "La3": 0.91, "La4": 0.83}, "mean_basin_volumes_Å3": {"La": 28.1, "Co": 27.4, "In": 41.1}}, "structure": {"cell": {"a": 11.003, "c": 7.167}, "sites": [["La", "2a", 0, 0, 0], ["La", "2b", "1/3", "2/3", 0.1152], ["La", "6c", 0.1775, 0.8225, 0.7777], ["La", "6c", 0.4633, 0.5367, 0.5208], ["Co", "2b", "1/3", "2/3", 0.7153], ["In", "6c", 0.1645, 0.8355, 0.259]], "relaxed_in": "r²SCAN", "starting_structure": "a guess, made by putting other elements into another crystal's structure, and relaxing or resizing it with learned potentials"}, "ground_state": {"method": "r²SCAN", "program": "our DFT code", "energy_above_hull_meV_per_atom": 0, "magnetic_order": "antiferromagnetic"}, "run_times": {"this_property": ["Our DFT code, r²SCAN single point with Bader charges (24 atoms, 175 k-points, spin-polarised): 8.6 min on 16 vCPUs (Intel Xeon)."]}}